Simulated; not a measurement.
{"series": "The (100) films of RuAl (CsCl type) with both faces ending in Al", "what_changes": "the thickness", "about": "These values are gathered from the members' own records, and the series may have further members that aren't given here. A pair of members is compared in the methods that have both. The methods disagree on it if two put it in opposite orders, each by more than any stated margin, and it's otherwise too close to tell if one is within that margin. Signs are counted likewise. A percentage is null where the mean size is within the margin. Agreement between methods doesn't show that they're right.", "quantities": [{"quantity": "the ballistic conductance per area along [010], in 1/(fΩ m²)", "methods_and_checks": ["Plane-wave DFT in VASP, for perfect, free-standing cuts through the crystal, relaxed in r²SCAN in their shortest repeat, and scaled to each other method's lattice. PBEsol+SOC has spin–orbit coupling. Sizes are nominal. The ballistic conductance counts the open channels at 300 K, and isn't a resistivity. It hasn't been checked against measurements."], "members": [{"member": "0.45 nm, of Al2Ru", "note": "It has moments in r²SCAN, unlike the bulk in these runs. r²SCAN tends to overestimate a metal's moments, so they may be too large or spurious. PBEsol's state has some spin, which PBEsol+SOC leaves out, so their difference needn't have the size, or even the sign, of spin–orbit coupling's own effect.", "r²SCAN": 0.62, "PBEsol": 0.674, "RPBE": 0.621, "PBEsol+SOC": 0.726}, {"member": "0.75 nm, of Al3Ru2", "r²SCAN": 0.499, "PBEsol": 0.511, "RPBE": 0.489, "PBEsol+SOC": 0.512}, {"member": "1.04 nm, of Al4Ru3", "r²SCAN": 0.756, "PBEsol": 0.808, "RPBE": 0.763, "PBEsol+SOC": 0.812}, {"member": "1.94 nm, of Al7Ru6", "r²SCAN": 0.992, "PBEsol": 1.01, "RPBE": 0.973, "PBEsol+SOC": 0.99}, {"member": "3.13 nm, of Al11Ru10", "r²SCAN": 1.09, "PBEsol": 1.11, "RPBE": 1.07, "PBEsol+SOC": 1.11}], "agreement": {"margin": 0.04, "all methods": {"on_each_member's_sign": {"agree": 5, "disagree": 0}, "on_each_pair's_order": {"agree": 10, "disagree": 0}}, "PBEsol against r²SCAN": {"on_each_member's_sign": {"agree": 5, "disagree": 0}, "on_each_pair's_order": {"agree": 10, "disagree": 0}, "mean_difference": 0.0312, "mean_absolute_difference_as_percent_of_the_mean_size": 3.9, "mean_absolute_difference_in_changes_between_members_as_percent_of_their_mean_size": 7.6}, "RPBE against r²SCAN": {"on_each_member's_sign": {"agree": 5, "disagree": 0}, "on_each_pair's_order": {"agree": 10, "disagree": 0}, "mean_difference": -0.0082, "mean_absolute_difference_as_percent_of_the_mean_size": 1.4, "mean_absolute_difference_in_changes_between_members_as_percent_of_their_mean_size": 4.8}, "PBEsol+SOC against r²SCAN": {"on_each_member's_sign": {"agree": 5, "disagree": 0}, "on_each_pair's_order": {"agree": 10, "disagree": 0}, "mean_difference": 0.0386, "mean_absolute_difference_as_percent_of_the_mean_size": 5.0, "mean_absolute_difference_in_changes_between_members_as_percent_of_their_mean_size": 16.7}}}, {"quantity": "the ballistic conductance per area along [011], in 1/(fΩ m²)", "methods_and_checks": ["Plane-wave DFT in VASP, for perfect, free-standing cuts through the crystal, relaxed in r²SCAN in their shortest repeat, and scaled to each other method's lattice. PBEsol+SOC has spin–orbit coupling. Sizes are nominal. The ballistic conductance counts the open channels at 300 K, and isn't a resistivity. It hasn't been checked against measurements."], "members": [{"member": "0.45 nm, of Al2Ru", "note": "It has moments in r²SCAN, unlike the bulk in these runs. r²SCAN tends to overestimate a metal's moments, so they may be too large or spurious. PBEsol's state has some spin, which PBEsol+SOC leaves out, so their difference needn't have the size, or even the sign, of spin–orbit coupling's own effect.", "r²SCAN": 0.536, "PBEsol": 0.589, "RPBE": 0.55, "PBEsol+SOC": 0.619}, {"member": "0.75 nm, of Al3Ru2", "r²SCAN": 0.476, "PBEsol": 0.485, "RPBE": 0.463, "PBEsol+SOC": 0.48}, {"member": "1.04 nm, of Al4Ru3", "r²SCAN": 0.747, "PBEsol": 0.799, "RPBE": 0.751, "PBEsol+SOC": 0.788}, {"member": "1.94 nm, of Al7Ru6", "r²SCAN": 1.02, "PBEsol": 1.04, "RPBE": 0.998, "PBEsol+SOC": 0.998}, {"member": "3.13 nm, of Al11Ru10", "r²SCAN": 1.13, "PBEsol": 1.15, "RPBE": 1.11, "PBEsol+SOC": 1.12}], "agreement": {"margin": 0.04, "all methods": {"on_each_member's_sign": {"agree": 5, "disagree": 0}, "on_each_pair's_order": {"agree": 10, "disagree": 0}}, "PBEsol against r²SCAN": {"on_each_member's_sign": {"agree": 5, "disagree": 0}, "on_each_pair's_order": {"agree": 10, "disagree": 0}, "mean_difference": 0.0308, "mean_absolute_difference_as_percent_of_the_mean_size": 3.9, "mean_absolute_difference_in_changes_between_members_as_percent_of_their_mean_size": 6.7}, "RPBE against r²SCAN": {"on_each_member's_sign": {"agree": 5, "disagree": 0}, "on_each_pair's_order": {"agree": 10, "disagree": 0}, "mean_difference": -0.0074, "mean_absolute_difference_as_percent_of_the_mean_size": 1.9, "mean_absolute_difference_in_changes_between_members_as_percent_of_their_mean_size": 5.4}, "PBEsol+SOC against r²SCAN": {"on_each_member's_sign": {"agree": 5, "disagree": 0}, "on_each_pair's_order": {"agree": 10, "disagree": 0}, "mean_difference": 0.0192, "mean_absolute_difference_as_percent_of_the_mean_size": 4.1, "mean_absolute_difference_in_changes_between_members_as_percent_of_their_mean_size": 14.6}}}, {"quantity": "the excess energy over the bulk and any surplus element, for the nominal surface, as a mean of both faces, in J/m²", "methods_and_checks": ["Plane-wave DFT in VASP, for perfect, free-standing cuts through the crystal, relaxed in r²SCAN in their shortest repeat, and scaled to each other method's lattice. PBEsol+SOC has spin–orbit coupling. Sizes are nominal. The ballistic conductance counts the open channels at 300 K, and isn't a resistivity. It hasn't been checked against measurements."], "members": [{"member": "0.45 nm, of Al2Ru", "note": "It has moments in r²SCAN, unlike the bulk in these runs. r²SCAN tends to overestimate a metal's moments, so they may be too large or spurious. PBEsol's state has some spin, which PBEsol+SOC leaves out, so their difference needn't have the size, or even the sign, of spin–orbit coupling's own effect.", "r²SCAN": 1.0, "PBEsol": 1.12, "RPBE": 0.9}, {"member": "0.75 nm, of Al3Ru2", "r²SCAN": 0.64, "PBEsol": 0.8, "RPBE": 0.58}, {"member": "1.04 nm, of Al4Ru3", "r²SCAN": 0.66, "PBEsol": 0.84, "RPBE": 0.6}, {"member": "1.94 nm, of Al7Ru6", "r²SCAN": 0.65, "PBEsol": 0.82, "RPBE": 0.59}, {"member": "3.13 nm, of Al11Ru10", "r²SCAN": 0.64, "PBEsol": 0.82, "RPBE": 0.59}], "agreement": {"margin": 0.03, "all methods": {"on_each_member's_sign": {"agree": 5, "disagree": 0}, "on_each_pair's_order": {"agree": 4, "disagree": 0, "too_close_to_tell": 6}}, "PBEsol against r²SCAN": {"on_each_member's_sign": {"agree": 5, "disagree": 0}, "on_each_pair's_order": {"agree": 4, "disagree": 0, "too_close_to_tell": 6}, "mean_difference": 0.162, "mean_absolute_difference_as_percent_of_the_mean_size": 22.6, "mean_absolute_difference_in_changes_between_members_as_percent_of_their_mean_size": 18.9}, "RPBE against r²SCAN": {"on_each_member's_sign": {"agree": 5, "disagree": 0}, "on_each_pair's_order": {"agree": 4, "disagree": 0, "too_close_to_tell": 6}, "mean_difference": -0.066, "mean_absolute_difference_as_percent_of_the_mean_size": 9.2, "mean_absolute_difference_in_changes_between_members_as_percent_of_their_mean_size": 13.5}}}]}